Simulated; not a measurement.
{"material": "Pnma SrCaSi(001) on R3m MoS₂(0001)", "family": "junctions of semiconductors and insulators", "design": {"substrate": "MoS2 R3m", "film": "SrCaSi", "fit": 1}, "method": "One abrupt interface between two stoichiometric slabs in vacuum, at 0 K, with the film strained to the substrate. Indices are on the axes of each space group's standard setting. Each crystal was relaxed beforehand in r²SCAN+rVV10 in VASP. The learned potential PET-MAD ranked its faces and endings, and with D3 chose the arrangement, and but for magnetic metals and some other magnets set the film's thinning and inner displacements and each slab's far face, which DFT holds as they are. r²SCAN+rVV10 in our DFT code (PAW, 480 eV, dipole correction) relaxed up to 6 Å on each side of the interface, and the same atoms of each slab alone, for up to three pairs of endings. The values are those of the pair with the highest work of separation less the cost of its two cuts, which is the potential's less what the bare slabs gain in DFT. Band edges are those of the unstrained bulk crystals in HSE06, plus any spin–orbit shift from r²SCAN in VASP, lined up by the atoms' potentials in each slab's middle, and followed to the interface along any field there.", "check_against_measurements": {"summary": "The valence offsets were compared with published measurements on 103 pairs, whatever face was measured, and the conduction offsets on 40, many of them derived from measured gaps. They were 0.91 and 0.93 eV off (root mean square). Half of the valence offsets were within 0.38 eV, but 19 missed by over 1 eV, and the worst by 3.9 eV. Sorted afterwards, those with a face that is said to be made neutral by a partly filled plane, or with a warning of a field, did no better than predicting no change, and those with a gap of over 6 eV were about 1.2 eV off. The work and the dipole are unchecked. About a fifth of the library was added after this comparison: most of its magnets, ordered alloys and semimetals, every crystal of over 24 atoms, and those with Pr, Nd or a noble gas.", "properties": {"valence offset": {"bar": "missed, with a mean error in a change of 0.92 eV, against a bar of 0.35 and 1.76 for predicting no change", "least_change_taken_as_resolved": "0.95 eV"}, "conduction offset": {"bar": "missed, with a mean error in a change of 0.70 eV, against a bar of 0.35 and 1.42 for predicting no change", "least_change_taken_as_resolved": "0.95 eV"}}}, "known_limit": "Our DFT code often warns that a k-mesh, which is shifted off Γ, lacks the crystal's symmetry. For 107 bulk crystals with that warning, the HSE06 gaps were within 0.1 eV of VASP's. Its effect on the slabs is untested.", "warnings": ["Nothing tests how far the two crystals would react in time, or whether this interface could be grown. Other faces, endings or oxygen contents can give very different values."], "caution": "Some of these results are doubtful; see the notes after them.", "substrate": {"formula": "MoS2", "space_group": "R3m", "lattice_lengths_A": [3.178, 3.178, 18.608], "face": "(0001)", "cells_in_the_ending": 1, "outer_planes_before_relaxing": "S, Mo at 1.6 Å", "on_the_relaxed_bare_face": "each element's outermost atom lies at a depth of 0.0 Å for S and 1.6 Å for Mo", "hse06_gap_eV": 1.41, "r2scan_rvv10_gap_without_spin_orbit_coupling_eV": 1.02, "spin_orbit_coupling_included": true, "bare_ionisation_energy_eV": 5.74, "bare_electron_affinity_eV": 4.33}, "film": {"formula": "SrCaSi", "space_group": "Pnma", "lattice_lengths_A": [8.066, 4.911, 9.105], "face": "(001)", "cells_in_the_ending": 1, "outer_planes_before_relaxing": "Sr, CaSi at 0.8 Å, CaSi at 2.5 Å", "on_the_relaxed_bare_face": "each element's outermost atom lies at a depth of 0.0 Å for Sr, 0.8 Å for Si and 0.9 Å for Ca", "note": "The lattice lengths are the unstrained crystal's, and the bare levels the strained film's.", "hse06_gap_eV": 0.84, "r2scan_rvv10_gap_without_spin_orbit_coupling_eV": 0.67, "spin_orbit_coupling_included": true, "bare_ionisation_energy_eV": 2.71, "bare_electron_affinity_eV": 1.87}, "fit": "2 cells of SrCaSi(001) on 9 of MoS₂(0001), with [110] along [1-210], in 78.7 Å² and 168 atoms; the film is strained by +2.4% and −2.9% in the plane and +0.6% along its normal", "values": {"valence_offset_eV": 0.82, "conduction_offset_eV": 0.25, "work_of_separation_J_per_m2": 0.78, "shortest_distance_across_A": 2.85, "interface_dipole_eV": -2.2, "alignment": "staggered (type II), with the lower conduction edge in MoS₂ and the higher valence edge in SrCaSi"}, "standard_errors": {}, "definitions": {"valence_offset_eV": "The film's valence edge less the substrate's.", "conduction_offset_eV": "The film's conduction edge less the substrate's.", "work_of_separation_J_per_m2": "The energy to part the interface into two relaxed slabs, with the film still strained.", "shortest_distance_across_A": "The shortest distance between an atom of the substrate and one of the film.", "interface_dipole_eV": "How far joining raises the film's levels against the substrate's, from where a common vacuum level puts them."}, "search": ["the learned potential PET-MAD, with D3's dispersion, relaxed 32 placings, and has a work of separation of 1.03 J/m² for this one", "MoS₂ ends, before relaxing and in one cell of its face, in S, Mo at 1.6 Å", "SrCaSi ends, before relaxing and in one cell of its face, in Sr, CaSi at 0.8 Å, CaSi at 2.5 Å"], "other_endings": [], "bonding": "shortest distance across 2.85 Å (Sr–S, the film's atom first); contacts within 1.17 times their covalent radii and 0.7 Å of both atoms' shortest: Sr–S 7.6 per nm² at 2.85–3.24 Å, Ca–S 2.5 per nm² at 3.00–3.01 Å", "structure": {"cell_A": [[9.533, 0.0, 0.0], [-4.766, 8.256, 0.0], [0.0, 0.0, 60.48]], "symbols": "S Mo S S Mo S S Mo S S Mo S S Mo S S Mo S S Mo S S Mo S S Mo S S Mo S S Mo S S Mo S S Mo S S Mo S S Mo S S Mo S S Mo S S Mo S S Mo S S Mo S S Mo S S Mo S S Mo S S Mo S S Mo S S Mo S S Mo S S Mo S S Mo S S Mo S S Mo S S Mo S S Mo S S Mo S S Mo S S Mo S Sr Si Ca Ca Si Sr Sr Si Ca Ca Si Sr Sr Si Ca Ca Si Sr Sr Si Ca Ca Si Sr Sr Si Ca Ca Si Sr Sr Si Ca Ca Si Sr Sr Si Ca Ca Si Sr Sr Si Ca Ca Si Sr Sr Si Ca Ca Si Sr Sr Si Ca Ca Si Sr", "substrate_atoms": 108, "positions_from_the_learned_potential_A": [[1.59, 0.93, 7.54], [1.59, 2.76, 9.09], [1.59, 0.93, 10.64], [-0.0, 0.0, 13.68], [-0.0, 1.83, 15.23], [0.0, 0.0, 16.79], [-0.0, 1.83, 19.88], [1.59, 0.92, 21.44], [0.0, 1.83, 22.99], [1.61, 0.9, 26.0], [1.59, 2.74, 27.55], [1.61, 0.89, 29.1], [-0.0, 3.68, 7.54], [-0.0, 5.51, 9.09], [-0.0, 3.68, 10.64], [-1.59, 2.75, 13.68], [-1.59, 4.59, 15.23], [-1.59, 2.75, 16.79], [-1.59, 4.59, 19.88], [-0.0, 3.67, 21.44], [-1.59, 4.59, 22.99], [0.0, 3.66, 25.99], [0.02, 5.5, 27.56], [-0.02, 3.67, 29.1], [-1.59, 6.43, 7.54], [3.18, 0.01, 9.09], [-1.59, 6.43, 10.64], [-3.18, 5.5, 13.68], [-3.18, 7.34, 15.23], [-3.18, 5.5, 16.79], [-3.18, 7.34, 19.88], [-1.59, 6.42, 21.44], [-3.18, 7.34, 22.99], [-1.56, 6.41, 26.0], [-1.56, 8.24, 27.58], [-1.57, 6.41, 29.13], [4.76, 0.93, 7.54], [4.76, 2.76, 9.09], [4.76, 0.93, 10.64], [3.18, 0.0, 13.68], [3.18, 1.83, 15.23], [3.18, 0.0, 16.79], [3.18, 1.83, 19.88], [4.77, 0.92, 21.44], [3.18, 1.83, 22.99], [4.79, 0.9, 26.02], [4.78, 2.72, 27.58], [4.77, 0.9, 29.16], [3.18, 3.68, 7.54], [3.18, 5.51, 9.09], [3.18, 3.68, 10.64], [1.59, 2.75, 13.68], [1.59, 4.59, 15.23], [1.59, 2.75, 16.79], [1.59, 4.59, 19.88], [3.18, 3.67, 21.44], [1.59, 4.59, 22.99], [3.19, 3.65, 26.0], [3.18, 5.48, 27.56], [3.19, 3.65, 29.11], [1.59, 6.43, 7.54], [6.35, 0.01, 9.09], [1.59, 6.43, 10.64], [-0.0, 5.5, 13.68], [-0.0, 7.34, 15.23], [0.0, 5.5, 16.79], [-0.0, 7.34, 19.88], [1.59, 6.42, 21.44], [0.0, 7.34, 22.99], [1.6, 6.42, 26.0], [1.6, 8.24, 27.6], [1.6, 6.4, 29.16], [7.94, 0.93, 7.54], [-1.59, 2.76, 9.09], [7.94, 0.93, 10.64], [6.36, 0.0, 13.68], [6.36, 1.83, 15.23], [6.36, 0.0, 16.79], [6.36, 1.83, 19.88], [7.94, 0.92, 21.44], [6.36, 1.83, 22.99], [7.95, 0.89, 26.0], [7.95, 2.72, 27.57], [7.96, 0.9, 29.17], [6.35, 3.68, 7.54], [-3.18, 5.51, 9.09], [6.35, 3.68, 10.64], [4.77, 2.75, 13.68], [4.77, 4.59, 15.23], [4.77, 2.75, 16.79], [4.77, 4.59, 19.88], [6.36, 3.67, 21.44], [4.77, 4.59, 22.99], [6.37, 3.64, 26.01], [-3.13, 5.47, 27.56], [6.37, 3.65, 29.13], [4.76, 6.43, 7.54], [-0.0, 0.01, 9.09], [4.76, 6.43, 10.64], [3.18, 5.5, 13.68], [3.18, 7.34, 15.23], [3.18, 5.5, 16.79], [3.18, 7.34, 19.88], [4.77, 6.42, 21.44], [3.18, 7.34, 22.99], [4.79, 6.4, 26.0], [-4.76, 8.25, 27.56], [4.82, 6.38, 29.05], [-0.35, 1.02, 52.94], [-0.72, 3.98, 52.14], [3.83, 1.36, 52.1], [6.88, 2.35, 50.65], [-2.96, 8.03, 50.45], [1.01, 2.99, 49.73], [4.56, 0.93, 48.41], [7.8, 1.82, 47.78], [0.98, 0.25, 47.43], [0.07, 3.54, 46.11], [2.77, 1.96, 45.76], [6.04, 2.84, 45.14], [0.08, 0.78, 43.82], [-0.8, 4.03, 43.2], [3.64, 1.47, 42.85], [6.94, 2.32, 41.53], [-2.92, 8.01, 41.18], [0.96, 3.01, 40.56], [4.53, 0.95, 39.24], [7.8, 1.82, 38.62], [0.98, 0.25, 38.27], [0.07, 3.54, 36.95], [2.77, 1.96, 36.6], [6.03, 2.84, 35.86], [0.01, 0.84, 34.66], [-0.76, 4.01, 33.93], [3.75, 1.41, 33.75], [6.72, 2.46, 31.93], [-2.99, 8.03, 32.45], [1.44, 2.76, 31.46], [2.03, 5.15, 52.94], [1.66, 8.11, 52.14], [6.21, 5.48, 52.1], [-0.27, 6.47, 50.65], [4.19, 3.9, 50.45], [3.39, 7.11, 49.73], [-2.59, 5.06, 48.41], [0.65, 5.95, 47.78], [3.36, 4.38, 47.43], [2.45, 7.66, 46.11], [5.16, 6.09, 45.76], [-1.11, 6.97, 45.14], [2.47, 4.9, 43.82], [1.58, 8.15, 43.2], [6.02, 5.6, 42.85], [-0.21, 6.44, 41.53], [4.23, 3.88, 41.18], [3.34, 7.13, 40.56], [-2.62, 5.07, 39.24], [0.65, 5.95, 38.62], [3.36, 4.38, 38.27], [2.45, 7.66, 36.95], [5.16, 6.09, 36.6], [-1.12, 6.97, 35.86], [2.38, 4.93, 34.66], [1.61, 8.14, 33.92], [6.13, 5.54, 33.75], [-0.44, 6.57, 31.95], [4.19, 3.93, 32.46], [3.61, 6.99, 31.58]], "relaxed_positions_A": [[1.59, 0.93, 7.54], [1.59, 2.76, 9.09], [1.59, 0.93, 10.64], [0.0, 0.0, 13.68], [0.0, 1.83, 15.23], [0.0, 0.0, 16.79], [0.0, 1.83, 19.88], [1.59, 0.92, 21.44], [0.0, 1.83, 22.99], [1.6, 0.89, 26.04], [1.61, 2.73, 27.58], [1.6, 0.88, 29.19], [-0.0, 3.68, 7.54], [-0.0, 5.51, 9.09], [-0.0, 3.68, 10.64], [-1.59, 2.75, 13.68], [-1.59, 4.59, 15.23], [-1.59, 2.75, 16.79], [-1.59, 4.59, 19.88], [0.0, 3.67, 21.44], [-1.59, 4.59, 22.99], [0.01, 3.65, 26.04], [0.01, 5.5, 27.59], [-0.02, 3.67, 29.13], [-1.59, 6.43, 7.54], [3.18, 0.01, 9.09], [-1.59, 6.43, 10.64], [-3.18, 5.5, 13.68], [-3.18, 7.34, 15.23], [-3.18, 5.5, 16.79], [-3.18, 7.34, 19.88], [-1.59, 6.42, 21.44], [-3.18, 7.34, 22.99], [-1.58, 6.42, 26.05], [-1.58, 8.25, 27.63], [-1.57, 6.41, 29.18], [4.76, 0.93, 7.54], [4.76, 2.76, 9.09], [4.76, 0.93, 10.64], [3.18, 0.0, 13.68], [3.18, 1.83, 15.23], [3.18, 0.0, 16.79], [3.18, 1.83, 19.88], [4.77, 0.92, 21.44], [3.18, 1.83, 22.99], [4.78, 0.9, 26.08], [4.76, 2.74, 27.63], [4.77, 0.9, 29.21], [3.18, 3.68, 7.54], [3.18, 5.51, 9.09], [3.18, 3.68, 10.64], [1.59, 2.75, 13.68], [1.59, 4.59, 15.23], [1.59, 2.75, 16.79], [1.59, 4.59, 19.88], [3.18, 3.67, 21.44], [1.59, 4.59, 22.99], [3.19, 3.65, 26.04], [3.18, 5.47, 27.6], [3.2, 3.66, 29.19], [1.59, 6.43, 7.54], [6.35, 0.01, 9.09], [1.59, 6.43, 10.64], [0.0, 5.5, 13.68], [0.0, 7.34, 15.23], [0.0, 5.5, 16.79], [0.0, 7.34, 19.88], [1.59, 6.42, 21.44], [0.0, 7.34, 22.99], [1.61, 6.42, 26.06], [1.6, 8.24, 27.63], [1.58, 6.4, 29.2], [7.94, 0.93, 7.54], [-1.59, 2.76, 9.09], [7.94, 0.93, 10.64], [6.36, 0.0, 13.68], [6.36, 1.83, 15.23], [6.36, 0.0, 16.79], [6.36, 1.83, 19.88], [7.94, 0.92, 21.44], [6.36, 1.83, 22.99], [7.95, 0.89, 26.06], [7.94, 2.72, 27.59], [7.95, 0.91, 29.21], [6.35, 3.68, 7.54], [-3.18, 5.51, 9.09], [6.35, 3.68, 10.64], [4.77, 2.75, 13.68], [4.77, 4.59, 15.23], [4.77, 2.75, 16.79], [4.77, 4.59, 19.88], [6.36, 3.67, 21.44], [4.77, 4.59, 22.99], [6.35, 3.64, 26.05], [-3.14, 5.47, 27.61], [6.36, 3.64, 29.19], [4.76, 6.43, 7.54], [-0.0, 0.01, 9.09], [4.76, 6.43, 10.64], [3.18, 5.5, 13.68], [3.18, 7.34, 15.23], [3.18, 5.5, 16.79], [3.18, 7.34, 19.88], [4.77, 6.42, 21.44], [3.18, 7.34, 22.99], [4.79, 6.4, 26.06], [-4.75, 8.25, 27.6], [4.82, 6.38, 29.12], [-0.34, 1.03, 52.88], [-0.72, 3.99, 52.08], [3.83, 1.37, 52.03], [6.89, 2.36, 50.59], [-2.95, 8.04, 50.39], [1.02, 3.0, 49.66], [4.57, 0.94, 48.35], [7.81, 1.83, 47.72], [0.98, 0.26, 47.37], [0.07, 3.55, 46.05], [2.78, 1.98, 45.7], [6.05, 2.85, 45.08], [0.09, 0.79, 43.76], [-0.8, 4.04, 43.14], [3.65, 1.48, 42.79], [6.94, 2.33, 41.47], [-2.92, 8.02, 41.12], [0.97, 3.02, 40.5], [4.54, 0.96, 39.18], [7.81, 1.83, 38.56], [0.98, 0.26, 38.21], [0.07, 3.55, 36.89], [2.78, 1.98, 36.54], [6.04, 2.84, 35.85], [0.04, 0.83, 34.63], [-0.76, 4.02, 33.85], [3.75, 1.42, 33.68], [6.75, 2.47, 31.94], [-2.99, 8.05, 32.31], [1.39, 2.79, 31.51], [2.04, 5.16, 52.88], [1.67, 8.12, 52.08], [6.21, 5.5, 52.03], [-0.26, 6.48, 50.59], [4.2, 3.91, 50.39], [3.4, 7.12, 49.66], [-2.58, 5.07, 48.35], [0.66, 5.96, 47.72], [3.36, 4.39, 47.37], [2.46, 7.68, 46.05], [5.16, 6.1, 45.7], [-1.1, 6.98, 45.08], [2.47, 4.91, 43.76], [1.59, 8.17, 43.14], [6.03, 5.61, 42.79], [-0.21, 6.45, 41.47], [4.23, 3.89, 41.12], [3.35, 7.15, 40.5], [-2.61, 5.08, 39.18], [0.66, 5.96, 38.56], [3.36, 4.39, 38.21], [2.46, 7.68, 36.89], [5.16, 6.1, 36.54], [-1.1, 6.98, 35.85], [2.41, 4.93, 34.64], [1.6, 8.17, 33.9], [6.13, 5.55, 33.69], [-0.43, 6.56, 31.95], [4.18, 3.95, 32.32], [3.58, 7.02, 31.61]], "largest_force_eV_per_A": 0.065}, "notes_on_the_results": {"warnings": ["Alone, the slab of SrCaSi has states deep in its gap, as a face that isn't fully reconstructed does. Its bare levels, the dipole and the work may therefore be far from a real surface's, and so may the line-up where the crystals hardly bond.", "The joined cell has next to no gap in r²SCAN, so the offsets depend on how the states there are filled."]}, "run_times": ["structure search with the learned potential PET-MAD and D3 (168 atoms): 241 s on 16 vCPUs (AMD EPYC).", "r²SCAN+rVV10 potentials and edges of a bulk crystal in our DFT code, 2 runs (3 to 12 atoms): 6 to 9 s each on 16 vCPUs (AMD EPYC).", "HSE06 band edges of a bulk crystal in our DFT code, 2 runs (3 to 12 atoms): 9 to 17 s each on 16 vCPUs (AMD EPYC).", "r²SCAN+rVV10 relaxation of a slab in our DFT code, 3 runs (60 to 168 atoms): 33 to 592 s each on 16 vCPUs (Intel Xeon).", "r²SCAN+rVV10 single point of a slab in our DFT code (168 atoms): 679 s on 60 vCPUs (Intel Xeon).", "r²SCAN+rVV10 single point of a slab in our DFT code, 2 runs (60 to 108 atoms): 64 to 158 s each on 16 vCPUs (Intel Xeon)."]}